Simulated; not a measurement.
{"material": "amorphous Al₆₁Si₂₁Y₁₃Ti₅ oxide", "family": "silicate, aluminate and oxynitride glasses", "design": {"Al": 61, "Mg": 0, "Sr": 0, "La": 0, "Y": 13, "Sc": 0, "Ta": 0, "Ti": 5, "nitrogen": 0}, "nominal_atomic_percent": {"Al": 23.19, "Si": 7.99, "Y": 4.94, "Ti": 1.9, "O": 61.98}, "method": "One small cell of this glass, which a learned potential quenched from the melt. r²SCAN in the DFT code relaxed the atoms without spin, in a cell whose volume the potential had set, and HSE06 was run on the result. A gap lies between a cell's highest filled and lowest empty levels at Γ, so tail and defect states count. The formation energy is from the elements' crystals and O₂ and N₂ molecules, with no correction. The quench is many orders of magnitude faster than any real melt's, and the glass has no hydrogen or pores, so a deposited film may be denser or lighter. This composition may crystallise or unmix when it is really melted.", "check_against_measurements": "None of these values has been checked against measurements.", "atoms_in_the_cell": {"Al": 18, "O": 49, "Si": 7, "Ti": 1, "Y": 4}, "shows_crystalline_order": false, "formation_energy_ev_per_atom": -3.181, "r2scan_gap_ev": 4.475, "hse06_gap_ev": 5.661, "relaxation": {"converged": true, "steps": 7, "energy_change_ev": -0.079, "largest_force_left_ev_per_angstrom": 0.052}, "structure_from_the_learned_potential": {"cubic_cell_side_angstrom": 9.991, "positions_angstrom": {"Al": [[1.289, 7.365, 1.377], [6.285, 3.335, 3.253], [2.95, 7.509, 9.037], [4.494, 2.189, 5.939], [1.907, 2.329, 3.17], [6.75, 7.341, 5.365], [4.467, 8.782, 0.972], [1.884, 0.476, 0.853], [9.701, 8.61, 5.705], [2.487, 7.436, 5.623], [5.958, 6.388, 2.551], [5.856, 6.467, 9.447], [8.998, 4.021, 6.82], [9.101, 3.013, 3.953], [9.935, 9.936, 8.158], [7.841, 0.94, 0.422], [0.977, 1.837, 6.008], [8.574, 6.879, 7.597]], "O": [[9.636, 5.427, 7.868], [8.08, 9.786, 1.77], [8.379, 0.314, 8.87], [0.349, 4.288, 0.093], [4.86, 1.009, 4.565], [7.075, 7.244, 8.424], [2.819, 8.111, 0.803], [0.844, 7.489, 5.041], [6.761, 7.539, 3.636], [2.273, 4.616, 8.328], [3.311, 8.935, 5.08], [2.519, 7.859, 7.351], [3.987, 2.819, 9.81], [1.221, 2.113, 1.463], [1.673, 6.173, 2.646], [5.905, 4.718, 9.39], [0.79, 9.325, 1.721], [0.558, 2.077, 4.307], [9.468, 7.384, 1.998], [7.28, 4.109, 6.949], [6.108, 0.973, 0.09], [5.757, 7.369, 1.002], [8.434, 6.966, 5.795], [2.952, 5.91, 4.97], [2.701, 3.821, 3.351], [4.776, 9.23, 2.747], [4.661, 3.781, 7.044], [3.689, 0.567, 0.821], [7.611, 2.166, 3.707], [4.975, 1.036, 7.226], [2.722, 1.881, 6.121], [8.654, 2.385, 0.757], [5.337, 2.394, 2.116], [6.912, 4.921, 2.845], [5.562, 3.462, 4.92], [9.09, 9.2, 4.033], [6.706, 9.023, 5.895], [5.763, 6.038, 5.946], [9.717, 3.944, 2.581], [0.562, 0.15, 6.427], [9.193, 4.325, 5.1], [1.254, 6.691, 9.634], [4.13, 6.254, 9.001], [1.417, 0.225, 9.111], [2.617, 0.756, 3.185], [4.316, 5.87, 2.731], [9.946, 2.635, 7.134], [9.518, 8.326, 7.556], [4.445, 8.815, 9.023]], "Si": [[2.954, 5.419, 3.427], [4.817, 1.787, 0.732], [0.944, 5.218, 8.939], [9.949, 3.186, 1.158], [5.919, 4.472, 6.201], [9.335, 8.972, 2.416], [3.806, 9.94, 3.886]], "Ti": [[4.195, 4.333, 8.794]], "Y": [[6.786, 9.961, 3.822], [9.558, 6.063, 3.818], [6.363, 9.572, 8.019], [3.061, 0.029, 7.423]]}}, "structure_relaxed_by_dft": {"cubic_cell_side_angstrom": 9.991, "positions_angstrom": {"Al": [[1.297, 7.355, 1.376], [6.276, 3.35, 3.249], [2.97, 7.482, 9.026], [4.502, 2.194, 5.938], [1.878, 2.344, 3.18], [6.757, 7.345, 5.336], [4.47, 8.77, 0.964], [1.866, 0.516, 0.844], [9.718, 8.617, 5.702], [2.51, 7.432, 5.628], [5.959, 6.386, 2.541], [5.858, 6.454, 9.446], [9.002, 4.017, 6.828], [9.085, 3.01, 3.971], [9.924, 9.942, 8.156], [7.838, 0.932, 0.423], [0.982, 1.851, 6.018], [8.562, 6.873, 7.567]], "O": [[9.64, 5.431, 7.854], [8.099, 9.794, 1.782], [8.366, 0.314, 8.868], [0.291, 4.324, 0.11], [4.871, 0.998, 4.572], [7.069, 7.224, 8.406], [2.843, 8.057, 0.799], [0.863, 7.491, 5.046], [6.743, 7.566, 3.613], [2.269, 4.59, 8.377], [3.31, 8.955, 5.092], [2.525, 7.86, 7.352], [4.007, 2.795, 9.798], [1.217, 2.141, 1.459], [1.678, 6.167, 2.649], [5.885, 4.697, 9.45], [0.8, 9.341, 1.709], [0.535, 2.065, 4.321], [9.489, 7.394, 2.022], [7.289, 4.155, 6.921], [6.095, 0.918, 0.128], [5.757, 7.376, 0.989], [8.438, 6.957, 5.764], [2.993, 5.927, 4.949], [2.683, 3.823, 3.379], [4.746, 9.224, 2.752], [4.679, 3.789, 7.056], [3.67, 0.558, 0.823], [7.589, 2.178, 3.732], [4.99, 1.024, 7.21], [2.727, 1.885, 6.124], [8.643, 2.382, 0.758], [5.331, 2.399, 2.12], [6.923, 4.929, 2.857], [5.541, 3.473, 4.915], [9.097, 9.215, 4.038], [6.725, 9.027, 5.883], [5.756, 6.052, 5.895], [9.712, 3.93, 2.598], [0.577, 0.155, 6.438], [9.238, 4.317, 5.114], [1.245, 6.697, 9.622], [4.156, 6.237, 8.967], [1.401, 0.249, 9.114], [2.608, 0.776, 3.201], [4.325, 5.819, 2.676], [9.924, 2.616, 7.151], [9.49, 8.337, 7.535], [4.443, 8.809, 9.01]], "Si": [[2.975, 5.418, 3.418], [4.811, 1.769, 0.746], [0.939, 5.22, 8.945], [9.926, 3.201, 1.166], [5.906, 4.49, 6.185], [9.355, 8.982, 2.427], [3.802, 9.954, 3.896]], "Ti": [[4.218, 4.315, 8.802]], "Y": [[6.769, 9.955, 3.816], [9.595, 6.042, 3.832], [6.355, 9.56, 8.012], [3.06, 0.037, 7.426]]}}, "run_times": ["a learned potential's quench at 7 K/ps in LAMMPS, 4 melts to a run, 4 runs (397 to 402 atoms): 2,824 to 3,056 s each on 4 vCPUs (Intel Xeon).", "a learned potential's quench of 6 small cells in LAMMPS (79 atoms): 280 s on 4 vCPUs (AMD EPYC).", "r²SCAN relaxation, 6 runs (79 to 81 atoms): 19 to 55 s each on 16 vCPUs (AMD EPYC, Intel Xeon).", "r²SCAN single point, 6 runs (79 to 81 atoms): 7 to 13 s each on 16 vCPUs (Intel Xeon).", "HSE06 single point, 6 runs (79 to 81 atoms): 23 to 28 s each on 16 vCPUs (Intel Xeon)."]}